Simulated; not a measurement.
{"formula": "ScTa6Cl18", "space_group": "R-3", "property": "band gap", "method": {"name": "HSE06, without phonons or spin–orbit coupling, but for the values that name the coupling", "program": "dft", "known_error": "We have no test on such magnets, and in our tests on 44 magnetic insulators of 3d metals HSE06 missed the measured gap by 0.7 eV on average."}, "notes": ["Whether the gap is direct is judged in the zone of the magnetic cell, which is twice as large as the crystal's primitive cell and folds its bands.", "That is with the moments along c, and is only an estimate, since a magnet's band edges may be other states in the two methods.", "The remaining notes are on the crystal's structure and ground state.", "r²SCAN can choose the wrong magnetic order, or give one to a crystal that really has none."], "caution": "The crystal's structure or ground state is in some doubt; see the notes after the results.", "values": {"band_gap_eV": 0.69, "gap_type": "indirect, but nearly direct", "least_direct_gap_eV": 0.71, "band_gap_with_spin_orbit_eV": 0.69}, "structure": {"cell": {"a": 9.303, "c": 25.008}, "sites": [["Sc", "3a", 0, 0, 0], ["Ta", "18f", 0.0471, 0.1994, 0.5476], ["Cl", "18f", 0.0173, 0.2292, 0.9422], ["Cl", "18f", 0.0479, 0.2525, 0.1677], ["Cl", "18f", 0.0547, 0.2344, 0.3888]], "relaxed_in": "r²SCAN", "starting_structure": "a guess, made by putting other elements into another crystal's structure, and relaxing or resizing it with learned potentials"}, "ground_state": {"method": "r²SCAN", "program": "dft", "energy_above_hull_meV_per_atom": 0, "band_gap_eV": 0.28, "band_gap_with_spin_orbit_eV": 0.28, "magnetic_order": "antiferromagnetic"}, "notes_on_the_results": {"notes": ["Spin–orbit coupling doesn't change the gap in r²SCAN on this structure, and so is taken not to change HSE06's.", "The coupling changes the ground state's gap by at most a third, and on average narrows its direct gaps by under a third of the least one, so the bands are taken not to be inverted by it.", "The remaining notes are on the crystal's structure and ground state.", "Each spin is spread over several atoms or lies between them. The spin density's absolute value adds up to 1.15 μB per formula unit, and the moments within atomic spheres, without their signs, to 0.57. The state that counts as parallel spins has a net moment of 1.00 μB per formula unit.", "The ground state's band edges weren't searched for again with spin–orbit coupling, so its gap with that may be too wide."]}, "run_times": {"this_property": ["HSE06 single point with band energies, 2 runs (50 atoms, 4 k-points, bands at 3 k-points, spin-polarised): 97 s to 1.9 min each on 32 vCPUs (Intel Xeon).", "PBEsol+U single point (50 atoms, 4 k-points, spin-polarised): 29 s on 4 vCPUs (Intel Xeon).", "HSE06 single point (50 atoms, 4 k-points, spin-polarised): 6.5 min on 32 vCPUs (Intel Xeon).", "Together these used 5.3 vCPU-hours."]}}